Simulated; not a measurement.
{"material": "Pnnm In₄Se₃(010) on Fddd Ag₂SeO₄(011)", "family": "junctions of semiconductors and insulators", "design": {"substrate": "Ag2SeO4", "film": "In4Se3", "fit": 1}, "method": "One abrupt interface between two stoichiometric slabs in vacuum, at 0 K, with the film strained to the substrate. Indices are on the axes of each space group's standard setting. Each crystal was relaxed beforehand in r²SCAN+rVV10 in VASP. The learned potential PET-MAD ranked its faces and endings, and with D3 chose the arrangement, and but for magnetic metals and some other magnets set the film's thinning and inner displacements and each slab's far face, which DFT holds as they are. r²SCAN+rVV10 in our DFT code (PAW, 480 eV, dipole correction) relaxed up to 6 Å on each side of the interface, and the same atoms of each slab alone, for up to three pairs of endings. The values are those of the pair with the highest work of separation less the cost of its two cuts, which is the potential's less what the bare slabs gain in DFT. Band edges are those of the unstrained bulk crystals in HSE06, plus any spin–orbit shift from r²SCAN in VASP, lined up by the atoms' potentials in each slab's middle, and followed to the interface along any field there.", "check_against_measurements": {"summary": "The valence offsets were compared with published measurements on 103 pairs, whatever face was measured, and the conduction offsets on 40, many of them derived from measured gaps. They were 0.91 and 0.93 eV off (root mean square). Half of the valence offsets were within 0.38 eV, but 19 missed by over 1 eV, and the worst by 3.9 eV. Sorted afterwards, those with a face that is said to be made neutral by a partly filled plane, or with a warning of a field, did no better than predicting no change, and those with a gap of over 6 eV were about 1.2 eV off. The work and the dipole are unchecked. About a fifth of the library was added after this comparison: most of its magnets, ordered alloys and semimetals, every crystal of over 24 atoms, and those with Pr, Nd or a noble gas.", "properties": {"valence offset": {"bar": "missed, with a mean error in a change of 0.92 eV, against a bar of 0.35 and 1.76 for predicting no change", "least_change_taken_as_resolved": "0.95 eV"}, "conduction offset": {"bar": "missed, with a mean error in a change of 0.70 eV, against a bar of 0.35 and 1.42 for predicting no change", "least_change_taken_as_resolved": "0.95 eV"}}}, "known_limit": "Our DFT code often warns that a k-mesh, which is shifted off Γ, lacks the crystal's symmetry. For 107 bulk crystals with that warning, the HSE06 gaps were within 0.1 eV of VASP's. Its effect on the slabs is untested.", "warnings": ["Only those faces of In₄Se₃ that have small cells were tried, so it may have one of lower energy.", "Nothing tests how far the two crystals would react in time, or whether this interface could be grown. Other faces, endings or oxygen contents can give very different values."], "caution": "Some of these results are doubtful; see the notes after them.", "substrate": {"formula": "Ag2SeO4", "space_group": "Fddd", "lattice_lengths_A": [5.957, 10.39, 12.924], "face": "(011)", "cells_in_the_ending": 1, "outer_planes_before_relaxing": "Ag₂O₂, Se₂O₂ at 1.4 Å, O₂ at 1.7 Å, Ag₂O₂ at 2.9 Å", "on_the_relaxed_bare_face": "each element's outermost atom lies at a depth of 0.0 Å for O, 0.5 Å for Ag and 1.3 Å for Se", "hse06_gap_eV": 2.03, "r2scan_rvv10_gap_without_spin_orbit_coupling_eV": 0.72, "spin_orbit_coupling_included": true, "bare_ionisation_energy_eV": 7.1, "bare_electron_affinity_eV": 5.06}, "film": {"formula": "In4Se3", "space_group": "Pnnm", "lattice_lengths_A": [12.372, 15.444, 4.085], "face": "(010)", "cells_in_the_ending": 1, "outer_planes_before_relaxing": "InSe, In at 1.7 Å, Se at 2.6 Å", "on_the_relaxed_bare_face": "each element's outermost atom lies at a depth of 0.0 Å for Se and 0.3 Å for In", "note": "The lattice lengths are the unstrained crystal's, and the bare levels the strained film's.", "hse06_gap_eV": 0.62, "r2scan_rvv10_gap_without_spin_orbit_coupling_eV": 0.45, "spin_orbit_coupling_included": true, "bare_ionisation_energy_eV": 4.8, "bare_electron_affinity_eV": 4.18}, "fit": "2 cells of In₄Se₃(010) on 2 of Ag₂SeO₄(011), with [001] along [01-1], in 98.8 Å² and 252 atoms; the film is strained by +1.5% and −3.7% in the plane and +1.2% along its normal", "values": {"valence_offset_eV": 1.9, "conduction_offset_eV": 0.49, "work_of_separation_J_per_m2": 0.53, "shortest_distance_across_A": 2.4, "interface_dipole_eV": -0.39, "alignment": "staggered (type II), with the lower conduction edge in Ag₂SeO₄ and the higher valence edge in In₄Se₃"}, "standard_errors": {"valence_offset_eV": 0.2, "conduction_offset_eV": 0.2, "interface_dipole_eV": 0.2}, "definitions": {"valence_offset_eV": "The film's valence edge less the substrate's.", "conduction_offset_eV": "The film's conduction edge less the substrate's.", "work_of_separation_J_per_m2": "The energy to part the interface into two relaxed slabs, with the film still strained.", "shortest_distance_across_A": "The shortest distance between an atom of the substrate and one of the film.", "interface_dipole_eV": "How far joining raises the film's levels against the substrate's, from where a common vacuum level puts them.", "standard_errors": "Rough allowances for tied endings, a field in a slab, charge in r²SCAN's bands or a semimetal's gap on the k-mesh. They aren't statistical, and leave out the method's own error."}, "search": ["the learned potential PET-MAD, with D3's dispersion, relaxed 32 placings, and has a work of separation of 0.52 J/m² for this one", "Ag₂SeO₄ ends, before relaxing and in one cell of its face, in Ag₂O₂, Se₂O₂ at 1.4 Å, O₂ at 1.7 Å, Ag₂O₂ at 2.9 Å", "In₄Se₃ ends, before relaxing and in one cell of its face, in InSe, In at 1.7 Å, Se at 2.6 Å"], "other_endings": [], "bonding": "shortest distance across 2.40 Å (In–O, the film's atom first); contacts within 1.17 times their covalent radii and 0.7 Å of both atoms' shortest: In–O 3.0 per nm² at 2.40–2.42 Å, Se–Ag 2.0 per nm² at 2.53–2.72 Å, In–Ag 2.0 per nm² at 2.66–2.67 Å", "structure": {"cell_A": [[0.0, 8.291, 0.0], [-11.915, 0.0, 0.0], [0.0, 0.0, 64.0]], "symbols": "Ag Ag O O O O Se Se O O O O Ag Ag Ag Ag O O O O Se Se O O O O Ag Ag Ag Ag O O O O Se Se O O O O Ag Ag Ag Ag O O O O Se Se O O O O Ag Ag Ag Ag O O O O Se Se O O O O Ag Ag Ag Ag O O O O Se Se O O O O Ag Ag Ag Ag O O O O Se Se O O O O Ag Ag Ag Ag O O O O Se Se O O O O Ag Ag Ag Ag O O O O Se Se O O O O Ag Ag Ag Ag O O O O Se Se O O O O Ag Ag Ag Ag O O O O Se Se O O O O Ag Ag Ag Ag O O O O Se Se O O O O Ag Ag In Se In Se In In Se Se In In Se In Se In In Se In Se In In Se Se In In Se In Se In In Se In Se In In Se Se In In Se In Se In In Se In Se In In Se Se In In Se In Se In In Se In Se In In Se Se In In Se In Se In In Se In Se In In Se Se In In Se In Se In", "substrate_atoms": 168, "positions_from_the_learned_potential_A": [[-1.47, 4.5, 7.31], [-3.02, 0.35, 7.31], [-5.49, 3.71, 6.8], [-4.97, 7.86, 6.79], [-1.02, 1.06, 7.87], [-3.48, 5.21, 7.86], [-4.46, 3.87, 8.07], [-0.03, 8.02, 8.08], [-3.48, 2.54, 8.22], [-1.0, 6.69, 8.24], [-5.12, 8.18, 9.5], [-5.31, 4.03, 9.5], [-3.08, 6.81, 9.59], [-1.41, 2.66, 9.59], [-4.45, 1.82, 10.66], [-5.97, 5.96, 10.66], [-2.43, 0.47, 10.8], [-2.04, 4.62, 10.8], [-3.91, 6.1, 11.99], [-0.55, 1.95, 11.99], [-1.49, 0.58, 12.17], [-2.98, 4.73, 12.17], [-0.55, 7.51, 12.34], [-3.91, 3.36, 12.34], [-2.04, 4.85, 13.54], [-2.43, 0.71, 13.54], [-0.0, 3.54, 13.64], [-4.47, 7.69, 13.64], [-1.49, 6.81, 14.74], [-2.98, 2.66, 14.74], [-5.4, 5.5, 14.84], [-5.02, 1.35, 14.84], [-0.94, 2.84, 16.04], [-3.53, 6.99, 16.04], [-4.47, 5.62, 16.22], [-5.96, 1.47, 16.22], [-3.53, 4.25, 16.39], [-0.94, 0.11, 16.39], [-5.02, 1.6, 17.59], [-5.4, 5.74, 17.59], [-2.98, 0.29, 17.69], [-1.49, 4.43, 17.69], [-4.47, 3.55, 18.79], [-5.96, 7.7, 18.79], [-2.43, 2.24, 18.89], [-2.04, 6.39, 18.89], [-3.91, 7.88, 20.09], [-0.55, 3.73, 20.09], [-1.49, 2.36, 20.27], [-2.98, 6.51, 20.27], [-0.55, 1.0, 20.44], [-3.91, 5.14, 20.44], [-2.04, 6.63, 21.64], [-2.43, 2.49, 21.64], [-0.0, 5.32, 21.74], [-4.47, 1.18, 21.74], [-1.49, 0.3, 22.84], [-2.98, 4.44, 22.84], [-5.4, 7.28, 22.94], [-5.02, 3.13, 22.94], [-0.94, 4.62, 24.14], [-3.53, 0.48, 24.14], [-4.47, 7.4, 24.31], [-5.96, 3.26, 24.31], [-3.53, 6.03, 24.49], [-0.94, 1.89, 24.49], [-5.01, 3.37, 25.68], [-5.4, 7.52, 25.69], [-2.99, 2.05, 25.76], [-1.53, 6.44, 25.6], [-4.59, 5.32, 26.87], [-5.85, 1.2, 26.94], [-2.47, 3.99, 26.99], [-1.84, 0.07, 27.06], [-3.82, 1.34, 28.34], [-0.51, 5.61, 27.93], [-1.42, 4.27, 28.22], [-2.85, 0.01, 28.37], [-0.47, 2.92, 28.51], [-3.74, 6.91, 28.4], [-1.92, 0.0, 29.78], [-2.29, 4.5, 29.65], [-10.97, 6.21, 30.09], [-4.39, 3.6, 29.35], [-7.43, 4.5, 7.31], [-8.98, 0.35, 7.31], [-11.45, 3.71, 6.8], [-10.93, 7.86, 6.79], [-6.98, 1.06, 7.87], [-9.44, 5.21, 7.86], [-10.42, 3.87, 8.07], [-5.98, 8.02, 8.08], [-9.44, 2.54, 8.22], [-6.96, 6.69, 8.24], [-11.08, 8.18, 9.5], [-11.27, 4.03, 9.5], [-9.04, 6.81, 9.59], [-7.37, 2.66, 9.59], [-10.41, 1.82, 10.66], [-0.02, 5.96, 10.66], [-8.39, 0.47, 10.8], [-8.0, 4.62, 10.8], [-9.87, 6.1, 11.99], [-6.51, 1.95, 11.99], [-7.45, 0.58, 12.17], [-8.94, 4.73, 12.17], [-6.51, 7.51, 12.34], [-9.87, 3.36, 12.34], [-8.0, 4.85, 13.54], [-8.38, 0.71, 13.54], [-5.96, 3.54, 13.64], [-10.43, 7.69, 13.64], [-7.45, 6.81, 14.74], [-8.94, 2.66, 14.74], [-11.36, 5.5, 14.84], [-10.98, 1.35, 14.84], [-6.89, 2.84, 16.04], [-9.49, 6.99, 16.04], [-10.43, 5.62, 16.22], [0.0, 1.47, 16.22], [-9.49, 4.25, 16.39], [-6.89, 0.11, 16.39], [-10.98, 1.6, 17.59], [-11.36, 5.74, 17.59], [-8.94, 0.29, 17.69], [-7.45, 4.43, 17.69], [-10.43, 3.55, 18.79], [-11.91, 7.7, 18.79], [-8.38, 2.24, 18.89], [-8.0, 6.39, 18.89], [-9.87, 7.88, 20.09], [-6.51, 3.73, 20.09], [-7.45, 2.36, 20.27], [-8.94, 6.51, 20.27], [-6.51, 1.0, 20.44], [-9.87, 5.14, 20.44], [-8.0, 6.63, 21.64], [-8.38, 2.49, 21.64], [-5.96, 5.32, 21.74], [-10.43, 1.18, 21.74], [-7.45, 0.3, 22.84], [-8.94, 4.44, 22.84], [-11.36, 7.28, 22.94], [-10.98, 3.13, 22.94], [-6.89, 4.62, 24.14], [-9.49, 0.48, 24.14], [-10.43, 7.4, 24.31], [0.0, 3.26, 24.31], [-9.49, 6.03, 24.49], [-6.89, 1.89, 24.49], [-10.97, 3.38, 25.69], [-11.34, 7.5, 25.7], [-8.93, 2.01, 25.84], [-7.48, 6.27, 25.84], [-10.25, 5.37, 26.84], [-11.57, 1.2, 26.9], [-8.34, 3.93, 27.09], [-8.01, 0.05, 27.08], [-9.93, 1.08, 28.7], [-6.57, 5.54, 28.3], [-7.43, 4.13, 28.47], [-8.72, 8.24, 28.59], [-6.36, 2.87, 28.59], [-9.43, 6.72, 28.65], [-7.62, 0.12, 29.79], [-8.4, 4.17, 29.81], [-5.77, 7.13, 29.92], [-10.36, 3.42, 29.27], [-7.01, 0.09, 56.86], [-9.88, 0.08, 57.21], [-10.12, 2.15, 55.6], [-7.56, 2.16, 54.58], [-11.43, 2.15, 53.16], [-7.63, 0.09, 52.78], [-4.14, 2.16, 52.59], [-10.12, 0.08, 51.92], [-1.77, 2.16, 51.52], [-5.3, 0.08, 51.29], [-1.54, 0.09, 49.79], [-10.46, 2.08, 49.47], [-7.57, 2.16, 49.42], [-4.06, 0.11, 48.83], [-7.46, 0.09, 47.76], [-3.95, 2.18, 47.17], [-1.07, 2.28, 47.11], [-9.98, 0.11, 46.79], [-6.04, 0.09, 45.39], [-9.8, 2.19, 45.06], [-1.42, 0.08, 44.69], [-7.38, 2.16, 44.08], [-3.84, 0.12, 43.71], [-0.08, 2.13, 43.38], [-4.02, 2.2, 41.98], [-7.03, 0.21, 41.66], [-9.92, 0.11, 41.6], [-1.5, 2.17, 41.01], [-10.02, 2.18, 39.94], [-1.62, 0.1, 39.35], [-4.5, 0.0, 39.29], [-7.5, 2.16, 38.98], [-11.31, 2.16, 37.47], [-7.73, 0.09, 37.26], [-4.07, 2.16, 36.88], [-10.09, 0.09, 36.21], [-1.61, 2.17, 35.81], [-5.43, 0.09, 35.7], [-1.55, 0.08, 34.08], [-4.11, 0.13, 33.29], [-4.09, 2.15, 31.63], [-1.06, 1.94, 31.14], [-7.01, 4.23, 56.86], [-9.88, 4.23, 57.21], [-10.12, 6.3, 55.6], [-7.56, 6.3, 54.58], [-11.43, 6.3, 53.16], [-7.63, 4.23, 52.78], [-4.14, 6.31, 52.59], [-10.12, 4.22, 51.92], [-1.77, 6.31, 51.52], [-5.3, 4.23, 51.29], [-1.54, 4.23, 49.79], [-10.46, 6.23, 49.47], [-7.57, 6.31, 49.42], [-4.06, 4.25, 48.83], [-7.46, 4.24, 47.76], [-3.95, 6.33, 47.17], [-1.07, 6.43, 47.11], [-9.98, 4.26, 46.79], [-6.04, 4.23, 45.39], [-9.8, 6.33, 45.06], [-1.42, 4.23, 44.69], [-7.38, 6.31, 44.08], [-3.84, 4.27, 43.71], [-0.08, 6.28, 43.38], [-4.02, 6.34, 41.98], [-7.03, 4.36, 41.66], [-9.92, 4.26, 41.6], [-1.5, 6.32, 41.01], [-10.02, 6.33, 39.94], [-1.62, 4.25, 39.35], [-4.5, 4.15, 39.29], [-7.5, 6.31, 38.98], [-11.32, 6.31, 37.48], [-7.72, 4.24, 37.26], [-4.07, 6.3, 36.88], [-10.09, 4.24, 36.21], [-1.61, 6.31, 35.81], [-5.43, 4.24, 35.7], [-1.54, 4.24, 34.09], [-4.09, 4.12, 33.3], [-4.11, 6.28, 31.71], [-1.51, 6.31, 30.98]], "relaxed_positions_A": [[-1.47, 4.5, 7.31], [-3.02, 0.35, 7.31], [-5.49, 3.71, 6.8], [-4.97, 7.86, 6.79], [-1.02, 1.06, 7.87], [-3.48, 5.21, 7.86], [-4.46, 3.87, 8.07], [-0.03, 8.02, 8.08], [-3.48, 2.54, 8.22], [-1.0, 6.69, 8.24], [-5.12, 8.18, 9.5], [-5.31, 4.03, 9.5], [-3.08, 6.81, 9.59], [-1.41, 2.66, 9.59], [-4.45, 1.82, 10.66], [-5.97, 5.96, 10.66], [-2.43, 0.47, 10.8], [-2.04, 4.62, 10.8], [-3.91, 6.1, 11.99], [-0.55, 1.95, 11.99], [-1.49, 0.58, 12.17], [-2.98, 4.73, 12.17], [-0.55, 7.51, 12.34], [-3.91, 3.36, 12.34], [-2.04, 4.85, 13.54], [-2.43, 0.71, 13.54], [0.0, 3.54, 13.64], [-4.47, 7.69, 13.64], [-1.49, 6.81, 14.74], [-2.98, 2.66, 14.74], [-5.4, 5.5, 14.84], [-5.02, 1.35, 14.84], [-0.94, 2.84, 16.04], [-3.53, 6.99, 16.04], [-4.47, 5.62, 16.22], [-5.96, 1.47, 16.22], [-3.53, 4.25, 16.39], [-0.94, 0.11, 16.39], [-5.02, 1.6, 17.59], [-5.4, 5.74, 17.59], [-2.98, 0.29, 17.69], [-1.49, 4.43, 17.69], [-4.47, 3.55, 18.79], [-5.96, 7.7, 18.79], [-2.43, 2.24, 18.89], [-2.04, 6.39, 18.89], [-3.91, 7.88, 20.09], [-0.55, 3.73, 20.09], [-1.49, 2.36, 20.27], [-2.98, 6.51, 20.27], [-0.55, 1.0, 20.44], [-3.91, 5.14, 20.44], [-2.04, 6.63, 21.64], [-2.43, 2.49, 21.64], [0.0, 5.32, 21.74], [-4.47, 1.18, 21.74], [-1.49, 0.3, 22.84], [-2.98, 4.44, 22.84], [-5.4, 7.28, 22.94], [-5.02, 3.13, 22.94], [-0.94, 4.62, 24.14], [-3.53, 0.48, 24.14], [-4.47, 7.4, 24.31], [-5.96, 3.26, 24.31], [-3.53, 6.03, 24.49], [-0.94, 1.89, 24.49], [-5.05, 3.38, 25.7], [-5.4, 7.53, 25.68], [-2.97, 2.12, 25.73], [-1.53, 6.42, 25.64], [-4.74, 5.38, 26.93], [-5.86, 1.24, 27.0], [-2.61, 4.18, 26.86], [-1.84, 0.1, 26.97], [-3.79, 1.41, 28.26], [-0.5, 5.48, 27.91], [-1.54, 4.21, 28.11], [-2.83, 0.08, 28.29], [-0.79, 2.75, 28.32], [-3.72, 6.99, 28.36], [-1.84, 0.08, 29.68], [-2.36, 4.5, 29.55], [-10.77, 5.7, 30.14], [-4.56, 3.68, 29.36], [-7.43, 4.5, 7.31], [-8.98, 0.35, 7.31], [-11.45, 3.71, 6.8], [-10.93, 7.86, 6.79], [-6.98, 1.06, 7.87], [-9.44, 5.21, 7.86], [-10.42, 3.87, 8.07], [-5.98, 8.02, 8.08], [-9.44, 2.54, 8.22], [-6.96, 6.69, 8.24], [-11.08, 8.18, 9.5], [-11.27, 4.03, 9.5], [-9.04, 6.81, 9.59], [-7.37, 2.66, 9.59], [-10.41, 1.82, 10.66], [-0.02, 5.96, 10.66], [-8.39, 0.47, 10.8], [-8.0, 4.62, 10.8], [-9.87, 6.1, 11.99], [-6.51, 1.95, 11.99], [-7.45, 0.58, 12.17], [-8.94, 4.73, 12.17], [-6.51, 7.51, 12.34], [-9.87, 3.36, 12.34], [-8.0, 4.85, 13.54], [-8.38, 0.71, 13.54], [-5.96, 3.54, 13.64], [-10.43, 7.69, 13.64], [-7.45, 6.81, 14.74], [-8.94, 2.66, 14.74], [-11.36, 5.5, 14.84], [-10.98, 1.35, 14.84], [-6.89, 2.84, 16.04], [-9.49, 6.99, 16.04], [-10.43, 5.62, 16.22], [0.0, 1.47, 16.22], [-9.49, 4.25, 16.39], [-6.89, 0.11, 16.39], [-10.98, 1.6, 17.59], [-11.36, 5.74, 17.59], [-8.94, 0.29, 17.69], [-7.45, 4.43, 17.69], [-10.43, 3.55, 18.79], [-11.91, 7.7, 18.79], [-8.38, 2.24, 18.89], [-8.0, 6.39, 18.89], [-9.87, 7.88, 20.09], [-6.51, 3.73, 20.09], [-7.45, 2.36, 20.27], [-8.94, 6.51, 20.27], [-6.51, 1.0, 20.44], [-9.87, 5.14, 20.44], [-8.0, 6.63, 21.64], [-8.38, 2.49, 21.64], [-5.96, 5.32, 21.74], [-10.43, 1.18, 21.74], [-7.45, 0.3, 22.84], [-8.94, 4.44, 22.84], [-11.36, 7.28, 22.94], [-10.98, 3.13, 22.94], [-6.89, 4.62, 24.14], [-9.49, 0.48, 24.14], [-10.43, 7.4, 24.31], [0.0, 3.26, 24.31], [-9.49, 6.03, 24.49], [-6.89, 1.89, 24.49], [-10.97, 3.37, 25.67], [-11.34, 7.52, 25.69], [-8.92, 1.97, 25.85], [-7.48, 6.22, 25.86], [-10.3, 5.38, 26.83], [-11.52, 1.18, 26.97], [-8.43, 3.92, 27.03], [-7.9, -0.02, 27.04], [-9.66, 1.3, 28.55], [-6.79, 5.52, 28.35], [-7.67, 4.12, 28.49], [-8.68, 8.24, 28.52], [-6.6, 2.88, 28.74], [-9.64, 6.89, 28.55], [-7.61, -0.02, 29.76], [-8.77, 4.22, 29.73], [-5.77, 6.94, 29.95], [-10.57, 2.81, 30.13], [-6.93, 0.12, 56.74], [-9.81, 0.12, 57.08], [-10.04, 2.19, 55.48], [-7.48, 2.19, 54.46], [-11.36, 2.19, 53.03], [-7.55, 0.12, 52.66], [-4.06, 2.2, 52.47], [-10.04, 0.11, 51.79], [-1.69, 2.2, 51.4], [-5.22, 0.12, 51.17], [-1.46, 0.12, 49.67], [-10.38, 2.12, 49.35], [-7.49, 2.2, 49.3], [-3.98, 0.14, 48.7], [-7.38, 0.13, 47.64], [-3.87, 2.22, 47.04], [-0.99, 2.32, 46.99], [-9.9, 0.15, 46.67], [-5.96, 0.12, 45.26], [-9.73, 2.22, 44.94], [-1.34, 0.12, 44.57], [-7.3, 2.2, 43.95], [-3.77, 0.16, 43.59], [0.0, 2.17, 43.26], [-3.94, 2.24, 41.86], [-6.96, 0.25, 41.54], [-9.84, 0.15, 41.47], [-1.43, 2.21, 40.89], [-9.94, 2.22, 39.81], [-1.54, 0.14, 39.22], [-4.42, 0.04, 39.17], [-7.42, 2.2, 38.86], [-11.19, 2.2, 37.33], [-7.66, 0.13, 37.16], [-3.92, 2.19, 36.74], [-9.97, 0.13, 36.04], [-1.47, 2.2, 35.65], [-5.36, 0.15, 35.61], [-1.41, 0.14, 33.88], [-3.99, 0.16, 33.22], [-3.78, 2.19, 31.49], [-1.1, 2.03, 30.87], [-6.93, 4.27, 56.74], [-9.81, 4.26, 57.08], [-10.04, 6.33, 55.48], [-7.48, 6.34, 54.46], [-11.36, 6.33, 53.03], [-7.55, 4.27, 52.66], [-4.06, 6.34, 52.47], [-10.04, 4.26, 51.79], [-1.69, 6.34, 51.4], [-5.22, 4.27, 51.17], [-1.46, 4.27, 49.67], [-10.38, 6.26, 49.35], [-7.49, 6.35, 49.3], [-3.98, 4.29, 48.7], [-7.38, 4.27, 47.64], [-3.87, 6.36, 47.04], [-0.99, 6.46, 46.99], [-9.9, 4.3, 46.67], [-5.96, 4.27, 45.26], [-9.73, 6.37, 44.94], [-1.34, 4.27, 44.57], [-7.3, 6.34, 43.95], [-3.77, 4.31, 43.59], [0.0, 6.32, 43.26], [-3.94, 6.38, 41.86], [-6.96, 4.4, 41.54], [-9.84, 4.29, 41.47], [-1.43, 6.35, 40.89], [-9.94, 6.37, 39.81], [-1.54, 4.28, 39.22], [-4.42, 4.18, 39.17], [-7.42, 6.34, 38.86], [-11.2, 6.36, 37.34], [-7.66, 4.27, 37.16], [-3.96, 6.34, 36.68], [-9.98, 4.28, 36.04], [-1.49, 6.35, 35.66], [-5.36, 4.24, 35.61], [-1.41, 4.29, 33.92], [-3.97, 4.17, 33.24], [-3.98, 6.32, 31.62], [-1.36, 6.29, 30.81]], "largest_force_eV_per_A": 0.043}, "notes_on_the_results": {"warnings": ["In r²SCAN's narrower gaps the two crystals' bands overlap, so charge that passes between them may make the offsets too small.", "The joined cell has rearranged, moving an atom of Ag in Ag₂SeO₄ by 1.8 Å, and another search could end elsewhere."]}, "run_times": ["structure search with the learned potential PET-MAD and D3 (252 atoms): 906 s on 16 vCPUs (AMD EPYC).", "r²SCAN+rVV10 potentials and edges of a bulk crystal in our DFT code, 2 runs (14 to 28 atoms): 7 to 11 s each on 16 vCPUs (AMD EPYC).", "HSE06 band edges of a bulk crystal in our DFT code (14 atoms): 20 s on 16 vCPUs (AMD EPYC).", "HSE06 band edges of a bulk crystal in our DFT code (28 atoms): 13 s on 60 vCPUs (AMD EPYC).", "r²SCAN+rVV10 relaxation of a slab in our DFT code, 3 runs (84 to 252 atoms): 137 to 2,270 s each on 16 vCPUs (AMD EPYC, Intel Xeon).", "r²SCAN+rVV10 single point of a slab in our DFT code (252 atoms): 220 s on 60 vCPUs (Intel Xeon).", "r²SCAN+rVV10 single point of a slab in our DFT code, 2 runs (84 to 168 atoms): 82 to 166 s each on 16 vCPUs (AMD EPYC)."]}